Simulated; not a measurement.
{"material": "Ia-3 In₂O₃(110) on R-3m B(11-20)", "family": "junctions of semiconductors and insulators", "design": {"substrate": "B", "film": "In2O3", "fit": 1}, "method": "One abrupt interface between two stoichiometric slabs in vacuum, at 0 K, with the film strained to the substrate. Indices are on the axes of each space group's standard setting. Each crystal was relaxed beforehand in r²SCAN+rVV10 in VASP. The learned potential PET-MAD ranked its faces and endings, and with D3 chose the arrangement, and but for magnetic metals and some other magnets set the film's thinning and inner displacements and each slab's far face, which DFT holds as they are. r²SCAN+rVV10 in our DFT code (PAW, 480 eV, dipole correction) relaxed up to 6 Å on each side of the interface, and the same atoms of each slab alone, for up to three pairs of endings. The values are those of the pair with the highest work of separation less the cost of its two cuts, which is the potential's less what the bare slabs gain in DFT. Band edges are those of the unstrained bulk crystals in HSE06, plus any spin–orbit shift from r²SCAN in VASP, lined up by the atoms' potentials in each slab's middle, and followed to the interface along any field there.", "check_against_measurements": {"summary": "The valence offsets were compared with published measurements on 103 pairs, whatever face was measured, and the conduction offsets on 40, many of them derived from measured gaps. They were 0.91 and 0.93 eV off (root mean square). Half of the valence offsets were within 0.38 eV, but 19 missed by over 1 eV, and the worst by 3.9 eV. Sorted afterwards, those with a face that is said to be made neutral by a partly filled plane, or with a warning of a field, did no better than predicting no change, and those with a gap of over 6 eV were about 1.2 eV off. The work and the dipole are unchecked. About a fifth of the library was added after this comparison: most of its magnets, ordered alloys and semimetals, every crystal of over 24 atoms, and those with Pr, Nd or a noble gas.", "properties": {"valence offset": {"bar": "missed, with a mean error in a change of 0.92 eV, against a bar of 0.35 and 1.76 for predicting no change", "least_change_taken_as_resolved": "0.95 eV"}, "conduction offset": {"bar": "missed, with a mean error in a change of 0.70 eV, against a bar of 0.35 and 1.42 for predicting no change", "least_change_taken_as_resolved": "0.95 eV"}}}, "known_limit": "Our DFT code often warns that a k-mesh, which is shifted off Γ, lacks the crystal's symmetry. For 107 bulk crystals with that warning, the HSE06 gaps were within 0.1 eV of VASP's. Its effect on the slabs is untested.", "warnings": ["Only those faces of In₂O₃ that have small cells were tried, so it may have one of lower energy.", "Nothing tests how far the two crystals would react in time, or whether this interface could be grown. Other faces, endings or oxygen contents can give very different values."], "caution": "Some of these results are doubtful; see the notes after them.", "substrate": {"formula": "B", "space_group": "R-3m", "lattice_lengths_A": [4.896, 4.896, 12.508], "face": "(11-20)", "cells_in_the_ending": 1, "outer_planes_before_relaxing": "B₂, B₂ at 0.6 Å, B₄ at 1.4 Å, B₄ at 2.4 Å (the cut goes through a plane of B₄, and leaves it partly filled, with B₂)", "hse06_gap_eV": 2.05, "r2scan_rvv10_gap_without_spin_orbit_coupling_eV": 1.59, "spin_orbit_coupling_included": false, "bare_ionisation_energy_eV": 4.12, "bare_electron_affinity_eV": 2.07}, "film": {"formula": "In2O3", "space_group": "Ia-3", "lattice_lengths_A": [10.15, 10.15, 10.15], "face": "(110)", "cells_in_the_ending": 1, "outer_planes_before_relaxing": "InO₃, In₃O₂ at 0.4 Å, O at 0.6 Å, In₃O₃ at 2.0 Å", "on_the_relaxed_bare_face": "each element's outermost atom lies at a depth of 0.0 Å for O and 0.3 Å for In", "note": "The lattice lengths are the unstrained crystal's, and the bare levels the strained film's.", "hse06_gap_eV": 2.6, "r2scan_rvv10_gap_without_spin_orbit_coupling_eV": 1.61, "spin_orbit_coupling_included": true, "bare_ionisation_energy_eV": 7.17, "bare_electron_affinity_eV": 4.57}, "fit": "1 cell of In₂O₃(110) on 2 of B(11-20), with [1-11] along [1-100], in 70.7 Å² and 288 atoms; the film is strained by +0.6% and −3.5% in the plane and +1.6% along its normal", "values": {"valence_offset_eV": -2.86, "conduction_offset_eV": -2.31, "work_of_separation_J_per_m2": 3.15, "shortest_distance_across_A": 1.4, "interface_dipole_eV": 0.19, "alignment": "a broken gap (type III), with the lower conduction edge in In₂O₃ and the higher valence edge in B"}, "standard_errors": {"work_of_separation_J_per_m2": 0.06, "valence_offset_eV": 0.21, "conduction_offset_eV": 0.21, "interface_dipole_eV": 0.22}, "definitions": {"valence_offset_eV": "The film's valence edge less the substrate's.", "conduction_offset_eV": "The film's conduction edge less the substrate's.", "work_of_separation_J_per_m2": "The energy to part the interface into two relaxed slabs, with the film still strained.", "shortest_distance_across_A": "The shortest distance between an atom of the substrate and one of the film.", "interface_dipole_eV": "How far joining raises the film's levels against the substrate's, from where a common vacuum level puts them.", "standard_errors": "Rough allowances for tied endings, a field in a slab, charge in r²SCAN's bands or a semimetal's gap on the k-mesh. They aren't statistical, and leave out the method's own error."}, "search": ["the learned potential PET-MAD, with D3's dispersion, relaxed 32 placings of 2 pairs of endings, and has a work of separation of 3.66 J/m² for this one", "B ends, before relaxing and in one cell of its face, in B₂, B₂ at 0.6 Å, B₄ at 1.4 Å, B₄ at 2.4 Å (the cut goes through a plane of B₄, and leaves it partly filled, with B₂)", "In₂O₃ ends, before relaxing and in one cell of its face, in InO₃, In₃O₂ at 0.4 Å, O at 0.6 Å, In₃O₃ at 2.0 Å"], "other_endings": ["in the same DFT with In₂O₃ ending in In₃O₃, InO₃ at 0.4 Å, InO₃ at 1.8 Å, In₃O₂ at 2.1 Å, which ranks 0.13 J/m² behind: valence offset −3.01 eV, conduction offset −2.46 eV, dipole +0.01 eV and work of separation 3.02 J/m², with a bare ionisation energy of 7.14 eV for In₂O₃ and O–B nearest across (its joined cell's furthest atom, of O, moved 2.81 Å; less sure, for a field in a slab, charge in r²SCAN's own bands, states deep in a bare slab's gap, a rearranged joined cell and the start of a reaction or of mixing)", "another pair of endings ties with the first, in this ranking or in the potential's alone, so its values could have come first"], "bonding": "shortest distance across 1.40 Å (O–B, the film's atom first); contacts within 1.17 times their covalent radii and 0.7 Å of both atoms' shortest: O–B 7.1 per nm² at 1.40–1.45 Å, In–B 4.2 per nm² at 2.25–2.32 Å", "structure": {"cell_A": [[-4.759, 7.019, 0.0], [-5.316, -7.019, 0.0], [0.0, 0.0, 51.84]], "symbols": "B B B B B B B B B B B B B B B B B B B B B B B B B B B B B B B B B B B B B B B B B B B B B B B B B B B B B B B B B B B B B B B B B B B B B B B B B B B B B B B B B B B B B B B B B B B B B B B B B B B B B B B B B B B B B B B B B B B B B B B B B B B B B B B B B B B B B B B B B B B B B B B B B B B B B B B B B B B B B B B B B B B B B B B B In O O O In In O O O In O O In O In In O In O O In O O O In In O O O In O O In O In In O In O O In O O O In In O O O In O O In O In In O In O O In O O O In In O O O In O O In O In In O In O O In O O O In In O O O In O O In O In In O In O O In O O O In In O O O In O O In O In In O In O O", "substrate_atoms": 168, "positions_from_the_learned_potential_A": [[-4.2, 3.04, 6.61], [-5.87, -3.05, 6.6], [-5.87, -4.61, 7.13], [-4.21, 4.59, 7.13], [-3.18, 3.44, 7.92], [-6.89, -3.45, 7.92], [-5.95, -1.85, 7.95], [-4.12, 1.84, 7.96], [-4.07, 4.7, 8.81], [-6.0, -4.71, 8.8], [-6.8, -0.57, 8.8], [-3.27, 0.56, 8.8], [-5.91, -3.0, 9.35], [-4.16, 2.99, 9.35], [-8.39, -1.13, 9.42], [-1.68, 1.13, 9.42], [-5.87, -0.09, 10.31], [-4.2, 0.08, 10.3], [-3.18, 1.53, 10.3], [-6.9, -1.54, 10.31], [-1.67, 1.17, 11.18], [-8.41, -1.17, 11.17], [-4.18, 2.99, 11.3], [-5.9, -2.99, 11.3], [-3.24, 0.52, 11.74], [-6.84, -0.52, 11.74], [-6.02, -4.69, 11.87], [-4.06, 4.69, 11.87], [-3.21, 3.44, 12.74], [-6.87, -3.44, 12.74], [-5.86, -1.96, 12.74], [-4.21, 1.96, 12.74], [-4.06, 4.69, 13.61], [-6.02, -4.69, 13.61], [-6.84, -0.52, 13.75], [-3.24, 0.52, 13.75], [-5.9, -2.99, 14.19], [-4.18, 2.99, 14.19], [-8.4, -1.18, 14.32], [-1.68, 1.18, 14.32], [-5.87, -0.07, 15.19], [-4.21, 0.07, 15.19], [-3.2, 1.55, 15.19], [-6.87, -1.55, 15.19], [-1.68, 1.18, 16.06], [-8.4, -1.18, 16.06], [-4.18, 2.99, 16.2], [-5.9, -2.99, 16.2], [-3.24, 0.52, 16.63], [-6.84, -0.52, 16.63], [-6.02, -4.69, 16.77], [-4.06, 4.69, 16.77], [-3.21, 3.44, 17.64], [-6.87, -3.44, 17.64], [-5.86, -1.96, 17.64], [-4.21, 1.96, 17.64], [-4.06, 4.69, 18.51], [-6.02, -4.69, 18.51], [-6.84, -0.52, 18.64], [-3.24, 0.52, 18.64], [-5.91, -3.0, 19.06], [-4.17, 3.0, 19.08], [-8.4, -1.17, 19.2], [-1.67, 1.17, 19.19], [-5.88, -0.09, 20.09], [-4.2, 0.09, 20.09], [-3.19, 1.54, 20.07], [-6.9, -1.54, 20.07], [-1.69, 1.14, 20.91], [-8.4, -1.14, 20.95], [-4.2, 3.02, 21.03], [-5.88, -3.0, 20.98], [-3.26, 0.59, 21.58], [-6.81, -0.6, 21.58], [-5.99, -4.7, 21.47], [-4.09, 4.73, 21.6], [-3.21, 3.5, 22.4], [-6.87, -3.5, 22.36], [-5.93, -1.94, 22.43], [-4.15, 1.94, 22.41], [-4.08, 4.83, 23.37], [-5.96, -4.76, 23.14], [-5.98, -3.17, 23.78], [-4.06, 3.04, 23.81], [-4.48, -3.98, 6.61], [-5.59, 3.97, 6.6], [-5.59, 2.41, 7.13], [-4.48, -2.43, 7.13], [-3.46, -3.58, 7.92], [-6.61, 3.57, 7.92], [-5.67, 5.17, 7.95], [-4.4, -5.18, 7.96], [-4.35, -2.31, 8.81], [-5.72, 2.31, 8.8], [-1.77, -0.57, 8.8], [-8.31, 0.56, 8.8], [-5.63, 4.02, 9.35], [-4.44, -4.03, 9.35], [-3.35, -1.13, 9.42], [-6.72, 1.13, 9.42], [-0.84, -0.09, 10.31], [-9.23, 0.08, 10.3], [-8.21, 1.53, 10.3], [-1.86, -1.54, 10.31], [-6.7, 1.17, 11.18], [-3.37, -1.17, 11.17], [-4.46, -4.03, 11.3], [-5.62, 4.03, 11.3], [-8.28, 0.52, 11.74], [-1.8, -0.52, 11.74], [-5.74, 2.33, 11.87], [-4.33, -2.33, 11.87], [-3.49, -3.58, 12.74], [-6.59, 3.58, 12.74], [-5.58, 5.06, 12.74], [-4.49, -5.06, 12.74], [-4.33, -2.33, 13.61], [-5.74, 2.33, 13.61], [-1.8, -0.52, 13.75], [-8.28, 0.52, 13.75], [-5.62, 4.03, 14.19], [-4.46, -4.03, 14.19], [-3.36, -1.18, 14.32], [-6.71, 1.18, 14.32], [-0.83, -0.07, 15.19], [-9.25, 0.07, 15.19], [-8.24, 1.55, 15.19], [-1.84, -1.55, 15.19], [-6.71, 1.18, 16.06], [-3.36, -1.18, 16.06], [-4.46, -4.03, 16.2], [-5.62, 4.03, 16.2], [-8.28, 0.52, 16.63], [-1.8, -0.52, 16.63], [-5.74, 2.33, 16.77], [-4.33, -2.33, 16.77], [-3.49, -3.58, 17.64], [-6.59, 3.58, 17.64], [-5.58, 5.06, 17.64], [-4.49, -5.06, 17.64], [-4.33, -2.33, 18.51], [-5.74, 2.33, 18.51], [-1.8, -0.52, 18.64], [-8.28, 0.52, 18.64], [-5.64, 4.02, 19.08], [-4.44, -4.01, 19.07], [-3.38, -1.17, 19.23], [-6.69, 1.17, 19.23], [-0.84, -0.09, 20.07], [-9.23, 0.08, 20.06], [-8.19, 1.53, 20.08], [-1.87, -1.54, 20.09], [-6.7, 1.13, 21.0], [-3.36, -1.13, 20.99], [-4.42, -4.01, 20.98], [-5.65, 4.03, 21.08], [-8.3, 0.55, 21.55], [-1.77, -0.55, 21.57], [-5.75, 2.32, 21.7], [-4.34, -2.33, 21.64], [-3.49, -3.6, 22.47], [-6.58, 3.59, 22.56], [-5.63, 5.17, 22.43], [-4.46, -5.17, 22.31], [-4.49, -2.45, 23.35], [-5.61, 2.38, 23.51], [-5.6, 4.18, 23.93], [-4.49, -4.19, 23.82], [-5.52, -5.17, 45.0], [-5.94, 0.63, 45.24], [-6.55, 3.95, 45.17], [-9.04, 0.16, 45.09], [-5.25, 5.65, 44.89], [-5.55, -1.34, 44.94], [-3.81, 4.14, 44.91], [-1.7, 0.41, 44.91], [-6.26, -3.27, 45.09], [-5.06, 2.45, 44.74], [-3.99, -1.4, 43.57], [-4.23, -4.63, 43.43], [-7.64, 0.67, 43.55], [-3.47, 2.03, 43.26], [-2.72, -3.09, 43.23], [-7.79, -3.09, 43.3], [-6.77, -1.2, 43.17], [-2.59, 0.18, 42.96], [-1.26, -1.51, 42.85], [-6.24, 2.2, 42.88], [-5.2, -1.54, 41.65], [-3.82, 4.18, 41.57], [-8.55, 0.35, 41.58], [-6.45, -3.38, 41.57], [-4.95, -4.84, 41.38], [-4.71, 2.21, 41.39], [-1.25, 0.78, 41.28], [-3.67, -3.01, 41.25], [-4.01, 0.16, 41.24], [-4.86, 5.95, 41.13], [-6.23, 2.07, 39.92], [-6.23, -1.2, 39.85], [-7.71, -2.88, 39.83], [-1.67, -1.52, 39.67], [-2.58, 0.42, 39.59], [-7.62, 0.42, 39.59], [-3.49, 2.35, 39.51], [-2.76, -3.31, 39.35], [-4.24, -4.98, 39.33], [-9.0, -1.23, 39.26], [-5.04, 1.92, 38.02], [-1.17, 0.67, 37.94], [-6.8, -3.15, 37.92], [-3.91, 0.08, 37.88], [-5.53, -1.34, 37.76], [-5.21, 5.65, 37.78], [-4.03, -2.79, 37.65], [-6.68, 0.5, 37.6], [-6.09, 3.68, 37.61], [-5.28, -4.64, 37.51], [-9.02, -1.4, 36.28], [-3.94, 2.35, 36.22], [-2.58, 0.66, 36.2], [-8.52, 2.03, 35.99], [-7.75, -3.09, 35.94], [-2.72, -3.09, 35.94], [-1.67, -1.2, 35.89], [-7.61, 0.18, 35.68], [-6.25, -1.52, 35.67], [-6.49, -4.78, 35.61], [-4.91, 5.48, 34.38], [-4.1, -2.84, 34.28], [-3.52, 0.34, 34.28], [-6.16, 3.63, 34.24], [-4.67, 2.17, 34.13], [-4.98, -4.81, 34.11], [-6.29, 0.76, 34.01], [-3.39, 3.99, 33.97], [-9.03, 0.17, 33.95], [-5.15, -1.09, 33.87], [-6.51, -4.95, 32.63], [-1.2, -1.2, 32.55], [-2.67, -2.88, 32.54], [-6.7, -1.52, 32.37], [-7.61, 0.42, 32.3], [-2.58, 0.42, 32.3], [-3.77, -4.67, 32.22], [-7.8, -3.31, 32.05], [-3.96, 2.04, 32.04], [-3.96, -1.23, 31.97], [-5.32, -5.1, 30.73], [-6.2, 0.67, 30.65], [-6.53, 3.87, 30.63], [-8.94, 0.08, 30.59], [-5.25, 5.68, 30.47], [-5.49, -1.37, 30.49], [-3.75, 4.23, 30.36], [-1.64, 0.5, 30.31], [-6.37, -3.34, 30.31], [-5.0, 2.37, 30.22], [-3.93, -1.32, 29.06], [-4.14, -4.64, 28.94], [-7.62, 0.67, 28.92], [-3.54, 1.99, 28.61], [-2.66, -3.05, 28.64], [-7.8, -3.13, 28.71], [-6.81, -1.21, 28.75], [-2.51, 0.21, 28.32], [-1.17, -1.48, 28.34], [-6.22, 2.22, 28.11], [-5.24, -1.45, 27.37], [-3.7, 4.17, 26.93], [-8.59, 0.33, 26.95], [-6.35, -3.45, 27.21], [-4.85, -4.81, 26.89], [-4.7, 2.1, 26.65], [-1.18, 0.69, 26.46], [-3.7, -2.84, 26.77], [-3.84, 0.06, 26.55], [-4.8, 5.87, 26.54], [-5.97, 1.62, 24.63], [-6.37, -0.93, 25.76], [-7.38, -2.75, 25.45], [-6.06, 4.7, 25.18], [-1.91, 0.99, 24.46], [-7.62, 0.42, 24.91], [-3.39, 2.51, 24.97], [-3.35, -1.65, 25.07], [-4.01, -4.85, 24.95], [-8.8, -1.3, 24.34]], "relaxed_positions_A": [[-4.2, 3.04, 6.61], [-5.87, -3.05, 6.6], [-5.87, -4.61, 7.13], [-4.21, 4.59, 7.13], [-3.18, 3.44, 7.92], [-6.89, -3.45, 7.92], [-5.95, -1.85, 7.95], [-4.12, 1.84, 7.96], [-4.07, 4.7, 8.81], [-6.0, -4.71, 8.8], [-6.8, -0.57, 8.8], [-3.27, 0.56, 8.8], [-5.91, -3.0, 9.35], [-4.16, 2.99, 9.35], [-8.39, -1.13, 9.42], [-1.68, 1.13, 9.42], [-5.87, -0.09, 10.31], [-4.2, 0.08, 10.3], [-3.18, 1.53, 10.3], [-6.9, -1.54, 10.31], [-1.67, 1.17, 11.18], [-8.41, -1.17, 11.17], [-4.18, 2.99, 11.3], [-5.9, -2.99, 11.3], [-3.24, 0.52, 11.74], [-6.84, -0.52, 11.74], [-6.02, -4.69, 11.87], [-4.06, 4.69, 11.87], [-3.21, 3.44, 12.74], [-6.87, -3.44, 12.74], [-5.86, -1.96, 12.74], [-4.21, 1.96, 12.74], [-4.06, 4.69, 13.61], [-6.02, -4.69, 13.61], [-6.84, -0.52, 13.75], [-3.24, 0.52, 13.75], [-5.9, -2.99, 14.19], [-4.18, 2.99, 14.19], [-8.4, -1.18, 14.32], [-1.68, 1.18, 14.32], [-5.87, -0.07, 15.19], [-4.21, 0.07, 15.19], [-3.2, 1.55, 15.19], [-6.87, -1.55, 15.19], [-1.68, 1.18, 16.06], [-8.4, -1.18, 16.06], [-4.18, 2.99, 16.2], [-5.9, -2.99, 16.2], [-3.24, 0.52, 16.63], [-6.84, -0.52, 16.63], [-6.02, -4.69, 16.77], [-4.06, 4.69, 16.77], [-3.21, 3.44, 17.64], [-6.87, -3.44, 17.64], [-5.86, -1.96, 17.64], [-4.21, 1.96, 17.64], [-4.06, 4.69, 18.51], [-6.02, -4.69, 18.51], [-6.84, -0.52, 18.64], [-3.24, 0.52, 18.64], [-5.9, -2.99, 19.08], [-4.18, 2.99, 19.1], [-8.4, -1.17, 19.22], [-1.67, 1.17, 19.21], [-5.89, -0.07, 20.11], [-4.19, 0.07, 20.1], [-3.2, 1.55, 20.08], [-6.88, -1.54, 20.09], [-1.69, 1.14, 20.96], [-8.4, -1.14, 20.97], [-4.21, 3.02, 21.08], [-5.88, -2.98, 21.02], [-3.26, 0.58, 21.6], [-6.81, -0.58, 21.61], [-6.0, -4.69, 21.56], [-4.08, 4.74, 21.66], [-3.22, 3.5, 22.46], [-6.87, -3.46, 22.44], [-5.91, -1.9, 22.46], [-4.15, 1.93, 22.45], [-4.09, 4.81, 23.42], [-5.96, -4.76, 23.24], [-5.93, -3.14, 23.83], [-4.07, 3.03, 23.87], [-4.48, -3.98, 6.61], [-5.59, 3.97, 6.6], [-5.59, 2.41, 7.13], [-4.48, -2.43, 7.13], [-3.46, -3.58, 7.92], [-6.61, 3.57, 7.92], [-5.67, 5.17, 7.95], [-4.4, -5.18, 7.96], [-4.35, -2.31, 8.81], [-5.72, 2.31, 8.8], [-1.77, -0.57, 8.8], [-8.31, 0.56, 8.8], [-5.63, 4.02, 9.35], [-4.44, -4.03, 9.35], [-3.35, -1.13, 9.42], [-6.72, 1.13, 9.42], [-0.84, -0.09, 10.31], [-9.23, 0.08, 10.3], [-8.21, 1.53, 10.3], [-1.86, -1.54, 10.31], [-6.7, 1.17, 11.18], [-3.37, -1.17, 11.17], [-4.46, -4.03, 11.3], [-5.62, 4.03, 11.3], [-8.28, 0.52, 11.74], [-1.8, -0.52, 11.74], [-5.74, 2.33, 11.87], [-4.33, -2.33, 11.87], [-3.49, -3.58, 12.74], [-6.59, 3.58, 12.74], [-5.58, 5.06, 12.74], [-4.49, -5.06, 12.74], [-4.33, -2.33, 13.61], [-5.74, 2.33, 13.61], [-1.8, -0.52, 13.75], [-8.28, 0.52, 13.75], [-5.62, 4.03, 14.19], [-4.46, -4.03, 14.19], [-3.36, -1.18, 14.32], [-6.71, 1.18, 14.32], [-0.83, -0.07, 15.19], [-9.25, 0.07, 15.19], [-8.24, 1.55, 15.19], [-1.84, -1.55, 15.19], [-6.71, 1.18, 16.06], [-3.36, -1.18, 16.06], [-4.46, -4.03, 16.2], [-5.62, 4.03, 16.2], [-8.28, 0.52, 16.63], [-1.8, -0.52, 16.63], [-5.74, 2.33, 16.77], [-4.33, -2.33, 16.77], [-3.49, -3.58, 17.64], [-6.59, 3.58, 17.64], [-5.58, 5.06, 17.64], [-4.49, -5.06, 17.64], [-4.33, -2.33, 18.51], [-5.74, 2.33, 18.51], [-1.8, -0.52, 18.64], [-8.28, 0.52, 18.64], [-5.62, 4.03, 19.1], [-4.45, -4.02, 19.08], [-3.37, -1.17, 19.23], [-6.7, 1.17, 19.23], [-0.85, -0.08, 20.09], [-9.22, 0.07, 20.09], [-8.21, 1.54, 20.09], [-1.85, -1.55, 20.1], [-6.7, 1.15, 21.01], [-3.35, -1.14, 21.0], [-4.43, -4.01, 21.04], [-5.64, 4.02, 21.13], [-8.3, 0.55, 21.58], [-1.77, -0.56, 21.59], [-5.75, 2.3, 21.75], [-4.33, -2.33, 21.68], [-3.49, -3.61, 22.52], [-6.55, 3.58, 22.62], [-5.63, 5.16, 22.49], [-4.45, -5.18, 22.37], [-4.46, -2.44, 23.39], [-5.61, 2.36, 23.55], [-5.58, 4.13, 24.0], [-4.45, -4.22, 23.88], [-5.54, -5.18, 45.05], [-5.96, 0.62, 45.29], [-6.57, 3.95, 45.22], [-9.06, 0.16, 45.14], [-5.26, 5.65, 44.94], [-5.56, -1.35, 44.99], [-3.83, 4.14, 44.97], [-1.72, 0.41, 44.97], [-6.28, -3.27, 45.14], [-5.08, 2.45, 44.79], [-4.01, -1.4, 43.63], [-4.25, -4.63, 43.49], [-7.66, 0.66, 43.61], [-3.49, 2.02, 43.32], [-2.74, -3.09, 43.29], [-7.81, -3.09, 43.36], [-6.79, -1.21, 43.23], [-2.61, 0.17, 43.02], [-1.28, -1.52, 42.91], [-6.26, 2.19, 42.94], [-5.22, -1.55, 41.71], [-3.84, 4.17, 41.63], [-8.57, 0.34, 41.63], [-6.47, -3.38, 41.63], [-4.97, -4.84, 41.44], [-4.72, 2.2, 41.45], [-1.27, 0.78, 41.34], [-3.69, -3.02, 41.31], [-4.03, 0.15, 41.29], [-4.88, 5.94, 41.19], [-6.25, 2.06, 39.98], [-6.25, -1.21, 39.9], [-7.73, -2.88, 39.89], [-1.68, -1.52, 39.72], [-2.59, 0.41, 39.65], [-7.63, 0.41, 39.65], [-3.51, 2.35, 39.57], [-2.78, -3.31, 39.4], [-4.26, -4.99, 39.39], [-9.02, -1.24, 39.32], [-5.06, 1.92, 38.08], [-1.18, 0.67, 37.99], [-6.82, -3.16, 37.98], [-3.92, 0.07, 37.94], [-5.54, -1.34, 37.82], [-5.23, 5.65, 37.83], [-4.05, -2.8, 37.71], [-6.7, 0.49, 37.66], [-6.11, 3.67, 37.66], [-5.3, -4.65, 37.57], [-9.04, -1.41, 36.33], [-3.96, 2.35, 36.27], [-2.6, 0.65, 36.26], [-8.54, 2.03, 36.05], [-7.77, -3.1, 36.0], [-2.74, -3.1, 36.0], [-1.69, -1.2, 35.95], [-7.63, 0.17, 35.74], [-6.27, -1.52, 35.73], [-6.51, -4.79, 35.67], [-4.93, 5.48, 34.43], [-4.12, -2.85, 34.34], [-3.54, 0.33, 34.34], [-6.18, 3.62, 34.29], [-4.68, 2.17, 34.18], [-5.0, -4.82, 34.17], [-6.31, 0.75, 34.07], [-3.41, 3.98, 34.03], [-9.04, 0.16, 34.01], [-5.17, -1.09, 33.93], [-6.53, -4.96, 32.68], [-1.22, -1.21, 32.61], [-2.69, -2.88, 32.6], [-6.72, -1.52, 32.43], [-7.63, 0.41, 32.35], [-2.6, 0.41, 32.36], [-3.79, -4.67, 32.28], [-7.82, -3.31, 32.11], [-3.98, 2.03, 32.1], [-3.98, -1.24, 32.03], [-5.34, -5.1, 30.78], [-6.22, 0.67, 30.7], [-6.54, 3.86, 30.68], [-8.96, 0.07, 30.64], [-5.27, 5.68, 30.53], [-5.51, -1.37, 30.54], [-3.77, 4.22, 30.42], [-1.66, 0.49, 30.37], [-6.39, -3.34, 30.37], [-5.02, 2.37, 30.27], [-3.95, -1.33, 29.13], [-4.17, -4.66, 29.0], [-7.64, 0.66, 28.95], [-3.56, 1.99, 28.71], [-2.69, -3.06, 28.69], [-7.81, -3.15, 28.76], [-6.82, -1.22, 28.8], [-2.53, 0.21, 28.36], [-1.19, -1.49, 28.41], [-6.23, 2.21, 28.2], [-5.26, -1.46, 27.41], [-3.73, 4.16, 27.04], [-8.58, 0.3, 26.99], [-6.36, -3.47, 27.26], [-4.87, -4.84, 26.92], [-4.75, 2.11, 26.69], [-1.21, 0.67, 26.54], [-3.72, -2.84, 26.83], [-3.91, 0.08, 26.66], [-4.83, 5.86, 26.59], [-5.96, 1.56, 24.67], [-6.37, -1.03, 25.75], [-7.45, -2.8, 25.54], [-6.03, 4.57, 25.3], [-1.99, 0.88, 24.44], [-7.61, 0.37, 24.9], [-3.4, 2.52, 25.04], [-3.28, -1.66, 25.14], [-3.96, -4.85, 25.03], [-8.8, -1.35, 24.42]], "largest_force_eV_per_A": 0.037}, "notes_on_the_results": {"warnings": ["The slab of B carries a field, by which its levels are put 0.20 eV higher at the interface than in its middle. The values are less sure for that.", "Alone, the slab of B has states deep in its gap, as a face that isn't fully reconstructed does. Its bare levels, the dipole and the work may therefore be far from a real surface's, and so may the line-up where the crystals hardly bond.", "In r²SCAN's narrower gaps the two crystals' bands overlap, so charge that passes between them may make the offsets too small.", "The joined cell has rearranged, moving an atom of In in In₂O₃ by 1.8 Å, and another search could end elsewhere.", "The crystals have begun to react or mix, and the values include that. These atoms have lost at least half of their shortest bonds to their own crystal, and are bonded to the other: 1 In of In₂O₃ (from O to B)."]}, "run_times": ["structure search with the learned potential PET-MAD and D3 (288 atoms): 933 s on 16 vCPUs (AMD EPYC).", "r²SCAN+rVV10 potentials and edges of a bulk crystal in our DFT code, 2 runs (12 to 40 atoms): 4 to 42 s each on 16 vCPUs (AMD EPYC, Intel Xeon).", "HSE06 band edges of a bulk crystal in our DFT code (12 atoms): 7 s on 16 vCPUs (Intel Xeon).", "HSE06 band edges of a bulk crystal in our DFT code (40 atoms): 15 s on 60 vCPUs (AMD EPYC).", "r²SCAN+rVV10 relaxation of a slab in our DFT code, 5 runs (120 to 288 atoms): 72 to 732 s each on 16 vCPUs (Intel Xeon).", "r²SCAN+rVV10 single point of a slab in our DFT code, 2 runs (288 atoms): 240 to 279 s each on 60 vCPUs (Intel Xeon).", "r²SCAN+rVV10 single point of a slab in our DFT code, 3 runs (120 to 168 atoms): 81 to 179 s each on 16 vCPUs (Intel Xeon)."]}